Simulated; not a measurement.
{"material": "P-4m2 AlInAs₂(100) [zincblende (110)] on Pnma ScAlO₃(100)", "family": "junctions of semiconductors and insulators", "design": {"substrate": "ScAlO3", "film": "AlInAs2", "fit": 1}, "method": "One abrupt interface between two stoichiometric slabs in vacuum, at 0 K, with the film strained to the substrate. Indices are on the axes of each space group's standard setting. Each crystal was relaxed beforehand in r²SCAN+rVV10 in VASP. The learned potential PET-MAD ranked its faces and endings, and with D3 chose the arrangement, and but for magnetic metals and some other magnets set the film's thinning and inner displacements and each slab's far face, which DFT holds as they are. r²SCAN+rVV10 in our DFT code (PAW, 480 eV, dipole correction) relaxed up to 6 Å on each side of the interface, and the same atoms of each slab alone, for up to three pairs of endings. The values are those of the pair with the highest work of separation less the cost of its two cuts, which is the potential's less what the bare slabs gain in DFT. Band edges are those of the unstrained bulk crystals in HSE06, plus any spin–orbit shift from r²SCAN in VASP, lined up by the atoms' potentials in each slab's middle, and followed to the interface along any field there.", "check_against_measurements": {"summary": "The valence offsets were compared with published measurements on 103 pairs, whatever face was measured, and the conduction offsets on 40, many of them derived from measured gaps. They were 0.91 and 0.93 eV off (root mean square). Half of the valence offsets were within 0.38 eV, but 19 missed by over 1 eV, and the worst by 3.9 eV. Sorted afterwards, those with a face that is said to be made neutral by a partly filled plane, or with a warning of a field, did no better than predicting no change, and those with a gap of over 6 eV were about 1.2 eV off. The work and the dipole are unchecked. About a fifth of the library was added after this comparison: most of its magnets, ordered alloys and semimetals, every crystal of over 24 atoms, and those with Pr, Nd or a noble gas.", "properties": {"valence offset": {"bar": "missed, with a mean error in a change of 0.92 eV, against a bar of 0.35 and 1.76 for predicting no change", "least_change_taken_as_resolved": "0.95 eV"}, "conduction offset": {"bar": "missed, with a mean error in a change of 0.70 eV, against a bar of 0.35 and 1.42 for predicting no change", "least_change_taken_as_resolved": "0.95 eV"}}}, "warnings": ["Under this face, AlInAs₂'s ordered cell has planes with unlike shares of In and Al, where a random alloy's are alike. So its bare levels and the values belong to this ordering and ending, and needn't be the alloy's.", "AlInAs₂ is a small ordered cell, which stands for a crystal whose mixed atoms are usually disordered. Its gap and band edges may differ from a random one's by a few tenths of an eV.", "Nothing tests how far the two crystals would react in time, or whether this interface could be grown. Other faces, endings or oxygen contents can give very different values."], "caution": "Some of these results are doubtful; see the notes after them.", "substrate": {"formula": "ScAlO3", "space_group": "Pnma", "lattice_lengths_A": [5.224, 7.183, 4.926], "face": "(100)", "cells_in_the_ending": 1, "outer_planes_before_relaxing": "O₂, ScO at 0.7 Å, Al₂O at 1.1 Å, Sc at 1.4 Å", "on_the_relaxed_bare_face": "each element's outermost atom lies at a depth of 0.0 Å for O, 0.6 Å for Sc and 0.9 Å for Al", "hse06_gap_eV": 6.54, "r2scan_rvv10_gap_without_spin_orbit_coupling_eV": 5.15, "spin_orbit_coupling_included": false, "bare_ionisation_energy_eV": 7.93, "bare_electron_affinity_eV": 1.39}, "film": {"formula": "AlInAs2", "space_group": "P-4m2", "lattice_lengths_A": [4.14, 4.14, 5.898], "face": "(100)", "cells_in_the_ending": 1, "outer_planes_before_relaxing": "AlAs, InAs at 2.1 Å", "on_the_relaxed_bare_face": "each element's outermost atom lies at a depth of 0.0 Å for As, 0.8 Å for Al and 2.3 Å for In", "note": "The lattice lengths are the unstrained crystal's, and the bare levels the strained film's.", "hse06_gap_eV": 1.4, "r2scan_rvv10_gap_without_spin_orbit_coupling_eV": 1.22, "spin_orbit_coupling_included": true, "bare_ionisation_energy_eV": 5.38, "bare_electron_affinity_eV": 3.99}, "fit": "3 cells of AlInAs₂(100) on 2 of ScAlO₃(100), with [011] along [010], in 70.8 Å² and 212 atoms; the film is strained by −0.3% and −3.1% in the plane and +1.3% along its normal", "values": {"valence_offset_eV": 4.23, "conduction_offset_eV": -0.91, "work_of_separation_J_per_m2": 0.77, "shortest_distance_across_A": 1.81, "interface_dipole_eV": 1.69, "alignment": "straddling (type I), with the lower conduction edge in AlInAs₂ and the higher valence edge in AlInAs₂"}, "standard_errors": {}, "definitions": {"valence_offset_eV": "The film's valence edge less the substrate's.", "conduction_offset_eV": "The film's conduction edge less the substrate's.", "work_of_separation_J_per_m2": "The energy to part the interface into two relaxed slabs, with the film still strained.", "shortest_distance_across_A": "The shortest distance between an atom of the substrate and one of the film.", "interface_dipole_eV": "How far joining raises the film's levels against the substrate's, from where a common vacuum level puts them."}, "search": ["the learned potential PET-MAD, with D3's dispersion, relaxed 32 placings of 2 pairs of endings, and has a work of separation of 0.98 J/m² for this one", "ScAlO₃ ends, before relaxing and in one cell of its face, in O₂, ScO at 0.7 Å, Al₂O at 1.1 Å, Sc at 1.4 Å", "AlInAs₂ ends, before relaxing and in one cell of its face, in AlAs, InAs at 2.1 Å", "AlInAs₂'s indices are on its ordered cell's axes, and its (100) is the (110) face of its parent zincblende"], "other_endings": ["in the same DFT with AlInAs₂ ending in InAs, AlAs at 2.1 Å, which ranks 0.20 J/m² behind: valence offset +3.22 eV, conduction offset −1.92 eV, dipole +0.54 eV and work of separation 0.57 J/m², with a bare ionisation energy of 5.25 eV for AlInAs₂ and In–O nearest across (its joined cell's furthest atom, of In, moved 0.74 Å)"], "bonding": "shortest distance across 1.81 Å (Al–O, the film's atom first); contacts within 1.17 times their covalent radii and 0.7 Å of both atoms' shortest: Al–O 5.7 per nm² at 1.81–1.89 Å, As–Al 2.8 per nm² at 2.53–2.72 Å, As–Sc 4.2 per nm² at 2.56–3.24 Å", "structure": {"cell_A": [[0.0, 7.183, 0.0], [-9.851, 0.0, 0.0], [0.0, 0.0, 56.0]], "symbols": "O O Sc O Al Al O Sc O O O O Sc O Al Al O Sc O O O O Sc O Al Al O Sc O O O O Sc O Al Al O Sc O O O O Sc O Al Al O Sc O O O O Sc O Al Al O Sc O O O O Sc O Al Al O Sc O O O O Sc O Al Al O Sc O O O O Sc O Al Al O Sc O O O O Sc O Al Al O Sc O O O O Sc O Al Al O Sc O O O O Sc O Al Al O Sc O O O O Sc O Al Al O Sc O O O O Sc O Al Al O Sc O O In As Al As In As Al As In As Al As In As Al As In As Al As In As Al As In As Al As In As Al As In As Al As In As Al As In As Al As In As Al As In As Al As In As Al As In As Al As In As Al As In As Al As In As Al As", "substrate_atoms": 140, "positions_from_the_learned_potential_A": [[-1.66, 3.43, 6.89], [-1.66, 0.16, 6.89], [-2.31, 5.39, 7.49], [-4.39, 1.8, 7.42], [-5.03, 0.12, 7.84], [-5.03, 3.47, 7.84], [-0.35, 5.39, 7.82], [-2.44, 1.8, 7.89], [-3.45, 4.02, 8.73], [-3.45, 6.75, 8.73], [-0.92, 3.17, 9.41], [-0.92, 0.42, 9.41], [-4.77, 5.39, 9.98], [-3.07, 1.8, 10.08], [-2.48, 0.03, 10.33], [-2.48, 3.56, 10.33], [-1.88, 5.39, 10.51], [-0.1, 1.8, 10.74], [-3.97, 4.04, 11.37], [-3.97, 6.74, 11.38], [-1.52, 3.16, 11.94], [-1.52, 0.43, 11.94], [-2.57, 5.39, 12.59], [-4.34, 1.8, 12.73], [-4.93, 0.0, 12.96], [-4.93, 3.59, 12.96], [-0.59, 5.39, 13.18], [-2.36, 1.8, 13.32], [-3.4, 4.03, 13.98], [-3.4, 6.75, 13.98], [-0.94, 3.16, 14.55], [-0.94, 0.43, 14.55], [-4.82, 5.39, 15.2], [-3.05, 1.8, 15.34], [-2.46, 0.0, 15.57], [-2.46, 3.59, 15.57], [-1.88, 5.39, 15.79], [-0.1, 1.8, 15.93], [-3.98, 4.03, 16.59], [-3.98, 6.75, 16.59], [-1.52, 3.16, 17.16], [-1.52, 0.43, 17.16], [-2.57, 5.39, 17.82], [-4.34, 1.8, 17.96], [-4.93, 0.0, 18.18], [-4.93, 3.59, 18.18], [-0.59, 5.39, 18.41], [-2.36, 1.8, 18.55], [-3.4, 4.03, 19.2], [-3.4, 6.75, 19.2], [-0.94, 3.15, 19.81], [-0.92, 0.4, 19.82], [-4.84, 5.38, 20.4], [-3.01, 1.79, 20.62], [-2.46, 7.16, 20.76], [-2.47, 3.59, 20.78], [-1.87, 5.37, 21.02], [-0.09, 1.78, 21.1], [-4.02, 3.97, 21.75], [-3.95, 6.8, 21.76], [-1.57, 3.14, 22.49], [-1.55, 0.34, 22.51], [-2.45, 5.45, 23.02], [-4.53, 1.84, 23.36], [-4.91, 7.14, 23.24], [-4.92, 3.76, 23.36], [-0.52, 5.37, 23.64], [-2.57, 1.72, 23.72], [-3.4, 4.16, 24.34], [-3.54, 6.79, 24.44], [-6.59, 3.43, 6.89], [-6.59, 0.16, 6.89], [-7.24, 5.39, 7.49], [-9.31, 1.8, 7.42], [-0.1, 0.12, 7.84], [-0.1, 3.47, 7.84], [-5.28, 5.39, 7.82], [-7.37, 1.8, 7.89], [-8.37, 4.02, 8.73], [-8.37, 6.75, 8.73], [-5.85, 3.17, 9.41], [-5.85, 0.42, 9.41], [-9.7, 5.39, 9.98], [-8.0, 1.8, 10.08], [-7.4, 0.03, 10.33], [-7.4, 3.56, 10.33], [-6.81, 5.39, 10.51], [-5.03, 1.8, 10.74], [-8.89, 4.04, 11.37], [-8.89, 6.74, 11.38], [-6.45, 3.16, 11.94], [-6.45, 0.43, 11.94], [-7.49, 5.39, 12.59], [-9.27, 1.8, 12.73], [0.0, 0.0, 12.96], [0.0, 3.59, 12.96], [-5.51, 5.39, 13.18], [-7.28, 1.8, 13.32], [-8.33, 4.03, 13.98], [-8.33, 6.75, 13.98], [-5.87, 3.16, 14.55], [-5.87, 0.43, 14.55], [-9.75, 5.39, 15.2], [-7.97, 1.8, 15.34], [-7.39, 0.0, 15.57], [-7.39, 3.59, 15.57], [-6.8, 5.39, 15.79], [-5.03, 1.8, 15.93], [-8.91, 4.03, 16.59], [-8.91, 6.75, 16.59], [-6.45, 3.16, 17.16], [-6.45, 0.43, 17.16], [-7.49, 5.39, 17.82], [-9.27, 1.8, 17.96], [0.0, 0.0, 18.18], [0.0, 3.59, 18.18], [-5.51, 5.39, 18.41], [-7.28, 1.8, 18.55], [-8.33, 4.03, 19.2], [-8.33, 6.75, 19.2], [-5.88, 3.17, 19.82], [-5.86, 0.45, 19.79], [-9.73, 5.4, 20.38], [-7.97, 1.8, 20.58], [-7.37, 0.0, 20.8], [-7.41, 3.61, 20.78], [-6.82, 5.39, 21.02], [-5.02, 1.83, 21.14], [-8.92, 4.02, 21.8], [-8.87, 6.7, 21.85], [-6.56, 3.27, 22.57], [-6.41, 0.57, 22.36], [-7.46, 5.31, 23.07], [-9.31, 1.73, 23.08], [-9.81, 7.1, 23.39], [-0.04, 3.65, 23.28], [-5.52, 5.49, 23.36], [-7.47, 1.83, 23.78], [-8.72, 3.56, 24.64], [-7.83, 6.93, 24.4], [-6.95, 3.11, 48.44], [-6.13, 0.78, 49.11], [-6.71, 7.08, 46.89], [-5.86, 4.78, 46.81], [-6.69, 3.46, 44.7], [-6.0, 0.94, 44.74], [-6.71, 7.08, 42.63], [-5.85, 4.78, 42.63], [-6.7, 3.48, 40.53], [-5.99, 0.98, 40.53], [-6.71, 7.08, 38.43], [-5.85, 4.78, 38.43], [-6.7, 3.48, 36.34], [-5.99, 0.98, 36.34], [-6.71, 7.08, 34.24], [-5.85, 4.78, 34.24], [-6.7, 3.48, 32.14], [-5.99, 0.98, 32.14], [-6.72, 7.1, 30.01], [-5.78, 4.83, 30.12], [-6.49, 3.34, 28.15], [-6.1, 0.78, 27.75], [-7.46, 6.47, 26.12], [-6.08, 4.42, 25.87], [-0.38, 5.51, 48.44], [-9.41, 3.17, 49.11], [-0.15, 2.29, 46.89], [-9.14, 7.17, 46.81], [-0.13, 5.85, 44.7], [-9.28, 3.34, 44.74], [-0.14, 2.29, 42.63], [-9.14, 7.18, 42.63], [-0.13, 5.88, 40.53], [-9.28, 3.37, 40.53], [-0.14, 2.29, 38.43], [-9.14, 7.18, 38.43], [-0.13, 5.88, 36.34], [-9.28, 3.37, 36.34], [-0.14, 2.29, 34.24], [-9.14, 7.18, 34.24], [-0.13, 5.88, 32.14], [-9.28, 3.37, 32.14], [-0.23, 2.32, 30.11], [-9.16, 0.07, 30.06], [-0.09, 6.05, 27.89], [-9.05, 3.62, 28.33], [-9.46, 2.92, 26.14], [-0.22, 0.6, 25.81], [-3.66, 0.72, 48.44], [-2.84, 5.57, 49.11], [-3.43, 4.69, 46.89], [-2.58, 2.38, 46.81], [-3.41, 1.07, 44.7], [-2.72, 5.73, 44.74], [-3.43, 4.69, 42.63], [-2.57, 2.39, 42.63], [-3.41, 1.09, 40.53], [-2.71, 5.77, 40.53], [-3.43, 4.69, 38.43], [-2.57, 2.39, 38.43], [-3.41, 1.09, 36.34], [-2.71, 5.77, 36.34], [-3.43, 4.69, 34.24], [-2.57, 2.39, 34.24], [-3.41, 1.09, 32.14], [-2.71, 5.77, 32.14], [-3.39, 4.7, 30.02], [-2.65, 2.37, 30.02], [-3.44, 0.95, 27.97], [-2.68, 5.64, 27.8], [-3.86, 5.38, 25.61], [-1.99, 2.3, 26.15]], "relaxed_positions_A": [[-1.66, 3.43, 6.89], [-1.66, 0.16, 6.89], [-2.31, 5.39, 7.49], [-4.39, 1.8, 7.42], [-5.03, 0.12, 7.84], [-5.03, 3.47, 7.84], [-0.35, 5.39, 7.82], [-2.44, 1.8, 7.89], [-3.45, 4.02, 8.73], [-3.45, 6.75, 8.73], [-0.92, 3.17, 9.41], [-0.92, 0.42, 9.41], [-4.77, 5.39, 9.98], [-3.07, 1.8, 10.08], [-2.48, 0.03, 10.33], [-2.48, 3.56, 10.33], [-1.88, 5.39, 10.51], [-0.1, 1.8, 10.74], [-3.97, 4.04, 11.37], [-3.97, 6.74, 11.38], [-1.52, 3.16, 11.94], [-1.52, 0.43, 11.94], [-2.57, 5.39, 12.59], [-4.34, 1.8, 12.73], [-4.93, 0.0, 12.96], [-4.93, 3.59, 12.96], [-0.59, 5.39, 13.18], [-2.36, 1.8, 13.32], [-3.4, 4.03, 13.98], [-3.4, 6.75, 13.98], [-0.94, 3.16, 14.55], [-0.94, 0.43, 14.55], [-4.82, 5.39, 15.2], [-3.05, 1.8, 15.34], [-2.46, 0.0, 15.57], [-2.46, 3.59, 15.57], [-1.88, 5.39, 15.79], [-0.1, 1.8, 15.93], [-3.98, 4.03, 16.59], [-3.98, 6.75, 16.59], [-1.52, 3.16, 17.16], [-1.52, 0.43, 17.16], [-2.57, 5.39, 17.82], [-4.34, 1.8, 17.96], [-4.93, 0.0, 18.18], [-4.93, 3.59, 18.18], [-0.59, 5.39, 18.41], [-2.36, 1.8, 18.55], [-3.4, 4.03, 19.2], [-3.4, 6.75, 19.2], [-0.94, 3.14, 19.79], [-0.93, 0.41, 19.78], [-4.84, 5.38, 20.43], [-3.02, 1.79, 20.58], [-2.45, 7.17, 20.77], [-2.46, 3.58, 20.81], [-1.87, 5.36, 21.01], [-0.11, 1.75, 21.14], [-4.05, 3.93, 21.72], [-3.94, 6.8, 21.74], [-1.53, 3.12, 22.47], [-1.51, 0.37, 22.43], [-2.4, 5.5, 23.05], [-4.52, 1.83, 23.35], [-4.88, 7.14, 23.24], [-4.91, 3.76, 23.38], [-0.48, 5.38, 23.63], [-2.52, 1.71, 23.81], [-3.36, 4.2, 24.26], [-3.53, 6.79, 24.44], [-6.59, 3.43, 6.89], [-6.59, 0.16, 6.89], [-7.24, 5.39, 7.49], [-9.31, 1.8, 7.42], [-0.1, 0.12, 7.84], [-0.1, 3.47, 7.84], [-5.28, 5.39, 7.82], [-7.37, 1.8, 7.89], [-8.37, 4.02, 8.73], [-8.37, 6.75, 8.73], [-5.85, 3.17, 9.41], [-5.85, 0.42, 9.41], [-9.7, 5.39, 9.98], [-8.0, 1.8, 10.08], [-7.4, 0.03, 10.33], [-7.4, 3.56, 10.33], [-6.81, 5.39, 10.51], [-5.03, 1.8, 10.74], [-8.89, 4.04, 11.37], [-8.89, 6.74, 11.38], [-6.45, 3.16, 11.94], [-6.45, 0.43, 11.94], [-7.49, 5.39, 12.59], [-9.27, 1.8, 12.73], [0.0, 0.0, 12.96], [0.0, 3.59, 12.96], [-5.51, 5.39, 13.18], [-7.28, 1.8, 13.32], [-8.33, 4.03, 13.98], [-8.33, 6.75, 13.98], [-5.87, 3.16, 14.55], [-5.87, 0.43, 14.55], [-9.75, 5.39, 15.2], [-7.97, 1.8, 15.34], [-7.39, 0.0, 15.57], [-7.39, 3.59, 15.57], [-6.8, 5.39, 15.79], [-5.03, 1.8, 15.93], [-8.91, 4.03, 16.59], [-8.91, 6.75, 16.59], [-6.45, 3.16, 17.16], [-6.45, 0.43, 17.16], [-7.49, 5.39, 17.82], [-9.27, 1.8, 17.96], [0.0, 0.0, 18.18], [0.0, 3.59, 18.18], [-5.51, 5.39, 18.41], [-7.28, 1.8, 18.55], [-8.33, 4.03, 19.2], [-8.33, 6.75, 19.2], [-5.88, 3.16, 19.79], [-5.86, 0.46, 19.78], [-9.72, 5.4, 20.42], [-7.99, 1.81, 20.55], [-7.37, 0.02, 20.81], [-7.4, 3.6, 20.8], [-6.82, 5.4, 20.99], [-5.02, 1.86, 21.18], [-8.9, 4.04, 21.81], [-8.87, 6.72, 21.82], [-6.55, 3.24, 22.51], [-6.42, 0.56, 22.37], [-7.44, 5.36, 23.06], [-9.23, 1.75, 23.04], [-9.77, 7.14, 23.43], [-0.01, 3.65, 23.3], [-5.52, 5.49, 23.31], [-7.43, 1.87, 23.85], [-8.77, 3.49, 24.71], [-7.96, 6.92, 24.39], [-6.89, 2.91, 48.42], [-6.08, 0.58, 49.08], [-6.66, 6.88, 46.87], [-5.81, 4.58, 46.78], [-6.64, 3.26, 44.67], [-5.95, 0.74, 44.72], [-6.66, 6.88, 42.6], [-5.8, 4.58, 42.6], [-6.65, 3.28, 40.51], [-5.94, 0.78, 40.51], [-6.66, 6.88, 38.41], [-5.8, 4.58, 38.41], [-6.65, 3.28, 36.31], [-5.94, 0.78, 36.31], [-6.66, 6.88, 34.22], [-5.8, 4.58, 34.22], [-6.65, 3.28, 32.12], [-5.94, 0.78, 32.12], [-6.69, 6.9, 29.97], [-5.74, 4.62, 30.05], [-6.53, 3.15, 28.07], [-6.05, 0.6, 27.68], [-7.57, 6.29, 26.11], [-6.05, 4.3, 25.78], [-0.33, 5.31, 48.42], [-9.36, 2.97, 49.08], [-0.1, 2.09, 46.87], [-9.09, 6.97, 46.78], [-0.07, 5.65, 44.67], [-9.23, 3.14, 44.72], [-0.09, 2.09, 42.6], [-9.09, 6.98, 42.6], [-0.08, 5.68, 40.51], [-9.23, 3.17, 40.51], [-0.09, 2.09, 38.41], [-9.09, 6.98, 38.41], [-0.08, 5.68, 36.31], [-9.23, 3.17, 36.31], [-0.09, 2.09, 34.22], [-9.09, 6.98, 34.22], [-0.08, 5.68, 32.12], [-9.23, 3.17, 32.12], [-0.16, 2.05, 30.11], [-9.13, -0.19, 30.02], [0.16, 5.92, 27.71], [-9.07, 3.42, 28.39], [-9.56, 2.8, 26.18], [-0.62, 0.62, 25.77], [-3.61, 0.52, 48.42], [-2.79, 5.37, 49.08], [-3.38, 4.49, 46.87], [-2.52, 2.18, 46.78], [-3.36, 0.87, 44.67], [-2.66, 5.53, 44.72], [-3.38, 4.49, 42.6], [-2.52, 2.19, 42.6], [-3.36, 0.89, 40.51], [-2.66, 5.57, 40.51], [-3.38, 4.49, 38.41], [-2.52, 2.19, 38.41], [-3.36, 0.89, 36.31], [-2.66, 5.57, 36.31], [-3.38, 4.49, 34.22], [-2.52, 2.19, 34.22], [-3.36, 0.89, 32.12], [-2.66, 5.57, 32.12], [-3.33, 4.55, 29.96], [-2.59, 2.21, 30.04], [-3.41, 0.83, 27.99], [-2.55, 5.54, 27.76], [-3.82, 5.34, 25.62], [-2.19, 2.47, 26.24]], "largest_force_eV_per_A": 0.06}, "notes_on_the_results": {"warnings": ["The joined cell has rearranged, moving an atom of As in AlInAs₂ by 1.6 Å, and another search could end elsewhere."]}, "run_times": ["structure search with the learned potential PET-MAD and D3 (212 atoms): 349 s on 16 vCPUs (Intel Xeon).", "r²SCAN+rVV10 potentials and edges of a bulk crystal in our DFT code, 2 runs (4 to 20 atoms): 4 to 5 s each on 16 vCPUs (AMD EPYC).", "HSE06 band edges of a bulk crystal in our DFT code, 2 runs (4 to 20 atoms): 7 to 11 s each on 16 vCPUs (AMD EPYC).", "r²SCAN+rVV10 relaxation of a slab in our DFT code, 5 runs (72 to 212 atoms): 41 to 623 s each on 16 vCPUs (AMD EPYC, Intel Xeon).", "r²SCAN+rVV10 single point of a slab in our DFT code, 5 runs (72 to 212 atoms): 61 to 334 s each on 16 vCPUs (Intel Xeon)."]}